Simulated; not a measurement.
{"series": "Core-level shifts of the host's atoms around a guest on a site of O next to a vacancy of O in orthorhombic Si₂N₂O", "what_changes": "the guest and the charge, and with them at times the shape or the kind of site", "about": "These values are gathered from the members' own records, and the series may have further members that aren't given here. A pair of members is compared in the methods that have both. The methods disagree on it if two put it in opposite orders, each by more than any stated margin, and it's otherwise too close to tell if one is within that margin. Signs are counted likewise. A percentage is null where the mean size is within the margin. Agreement between methods doesn't show that they're right.", "quantities": [{"quantity": "the Si 2p shift of the defect's own Si, or else of the one whose bonds it changes most, or if our count of bonds finds none, of the one within 5.5 Å that has the largest initial-state shift, against its own site in the perfect crystal (or, if it's on none, the mean of the sites), in eV", "methods_and_checks": ["Each is a ΔSCF shift in VASP, with a whole core hole, on r²SCAN's structure in a cell of 160 sites, and is positive for a higher binding energy. A small v is a vacancy. This method missed its lab check: r²SCAN's shifts of hosts' atoms were a mean 56% off those measured for the same bonds at surfaces, at interfaces and in films, mostly too large at charged defects and too small at neutral ones, and its shifts of guests were 89% off. That of Si–H in silicon had the wrong sign, and no metal's line was checked. In our tests on a few gas molecules, the frozen core of this PAW file for Si made Si 2p shifts about 10% larger than all-electron ΔSCF's in PySCF with bonds to F or Cl, and about 20% with bonds to O."], "members": [{"member": "F_O–v_O(+1)", "note": "The Si is on or near a site of its own, 1.8 Å from the nearest part of the defect, and has 3 N at 1.68 Å and 1 F at 1.79 Å.", "r²SCAN": 1.42, "HSE06": 1.47, "PBEsol": 1.36}, {"member": "F_O–v_O(-1)", "note": "The Si is on or near a site of its own, 1.2 Å from the nearest part of the defect, and has 1 F at 1.77 Å, 3 N at 1.79 to 1.93 Å and 1 Si at 2.44 Å.", "r²SCAN": -1.27, "HSE06": -1.22, "PBEsol": -1.2}], "agreement": {"margin": 0.1, "all methods": {"on_each_member's_sign": {"agree": 2, "disagree": 0}, "on_each_pair's_order": {"agree": 1, "disagree": 0}}, "HSE06 against r²SCAN": {"on_each_member's_sign": {"agree": 2, "disagree": 0}, "on_each_pair's_order": {"agree": 1, "disagree": 0}, "mean_difference": 0.05, "mean_absolute_difference_as_percent_of_the_mean_size": 3.7, "mean_absolute_difference_in_changes_between_members_as_percent_of_their_mean_size": 0.0}, "PBEsol against r²SCAN": {"on_each_member's_sign": {"agree": 2, "disagree": 0}, "on_each_pair's_order": {"agree": 1, "disagree": 0}, "mean_difference": 0.005, "mean_absolute_difference_as_percent_of_the_mean_size": 4.8, "mean_absolute_difference_in_changes_between_members_as_percent_of_their_mean_size": 4.8}}}, {"quantity": "the N 1s shift of any N that is bonded to H, or else of the defect's own N, or else of the one whose bonds it changes most, or if our count of bonds finds none, of the one within 5.5 Å that has the largest initial-state shift, against its own site in the perfect crystal (or, if it's on none, the mean of the sites), in eV", "methods_and_checks": ["Each is a ΔSCF shift in VASP, with a whole core hole, on r²SCAN's structure in a cell of 160 sites, and is positive for a higher binding energy. A small v is a vacancy. This method missed its lab check: r²SCAN's shifts of hosts' atoms were a mean 56% off those measured for the same bonds at surfaces, at interfaces and in films, mostly too large at charged defects and too small at neutral ones, and its shifts of guests were 89% off. That of Si–H in silicon had the wrong sign, and no metal's line was checked."], "members": [{"member": "F_O–v_O(+1)", "note": "The N is on or near a site of its own, 2.7 Å from the nearest part of the defect, and has 3 Si at 1.68 to 1.75 Å. It was chosen for its initial-state shift.", "r²SCAN": 1.0, "HSE06": 1.01, "PBEsol": 0.97}, {"member": "F_O–v_O(-1)", "note": "The N is on or near a site of its own, 2.6 Å from the nearest part of the defect, and has 3 Si at 1.72 to 1.93 Å. It was chosen for its initial-state shift.", "r²SCAN": -1.46, "HSE06": -1.46, "PBEsol": -1.41}], "agreement": {"margin": 0.1, "all methods": {"on_each_member's_sign": {"agree": 2, "disagree": 0}, "on_each_pair's_order": {"agree": 1, "disagree": 0}}, "HSE06 against r²SCAN": {"on_each_member's_sign": {"agree": 2, "disagree": 0}, "on_each_pair's_order": {"agree": 1, "disagree": 0}, "mean_difference": 0.005, "mean_absolute_difference_as_percent_of_the_mean_size": 0.4, "mean_absolute_difference_in_changes_between_members_as_percent_of_their_mean_size": 0.4}, "PBEsol against r²SCAN": {"on_each_member's_sign": {"agree": 2, "disagree": 0}, "on_each_pair's_order": {"agree": 1, "disagree": 0}, "mean_difference": 0.01, "mean_absolute_difference_as_percent_of_the_mean_size": 3.3, "mean_absolute_difference_in_changes_between_members_as_percent_of_their_mean_size": 3.3}}}]}